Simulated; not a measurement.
{"series": "Adsorption of WCl5 on monoclinic HfO₂(001)", "what_changes": "how the surface is ended", "about": "These values are gathered from the members' own records, and the series may have further members that aren't given here. A pair of members is compared in the methods that have both. The methods disagree on it if two put it in opposite orders, each by more than any stated margin, and it's otherwise too close to tell if one is within that margin. Signs are counted likewise. A percentage is null where the mean size is within the margin. Agreement between methods doesn't show that they're right.", "quantities": [{"quantity": "adsorption energy, in eV", "methods_and_checks": ["Plane-wave PAW DFT, with one adsorbate in a periodic slab's cell. A learned potential proposed the poses, r²SCAN+rVV10 relaxed the best, and the other functionals took its lowest structure, which they relaxed again on metals and left as it was elsewhere, so another form may be lower in them. Each value is for the lowest structure found in which the adsorbate stays whole, counted from the clean slab and the free adsorbate, and is negative for binding. A member that reacted in every start, or in effect in its lowest structure, is missing. Reactions weren't searched for and no barrier was calculated, so a member with no remark on a lower product may be only metastable too. Members can also differ in their cell, as each one's coverage shows, and unlike surfaces in their slab's thickness and in how fully they're ended."], "members": [{"member": "bare monoclinic HfO₂(001)", "note": "0.9 per nm²; W bonded to the surface's O at 1.81 Å; counted from a metastable form of the clean slab; the search also met a lower product of a reaction, at -4.82 eV in r²SCAN+rVV10; its class is unchecked against measurements", "r²SCAN+rVV10": -3.91, "rev-vdW-DF2": -3.19, "RPBE-D3": -2.66, "HSE06-D3": -4.09, "ωB97M-V": -4.12}, {"member": "fluorinated monoclinic HfO₂(001), with 7.6 bridging F per nm²", "note": "0.9 per nm²; W bonded to the surface's O at 1.89 Å; counted from a metastable form of the clean slab; its class is unchecked against measurements", "r²SCAN+rVV10": -1.86, "rev-vdW-DF2": -1.37, "RPBE-D3": -1.03, "HSE06-D3": -2.03, "ωB97M-V": -2.06}, {"member": "aminated monoclinic HfO₂(001), with 3.8 bridging NH₂ and 3.8 bridging OH per nm²", "note": "0.9 per nm²; W bonded to the surface's O at 1.95 Å, hydrogen-bonded, with 1 W–Cl bond much stretched; counted from a metastable form of the clean slab; its class is unchecked against measurements; its own record has a doubt", "r²SCAN+rVV10": -2.06, "rev-vdW-DF2": -1.64, "RPBE-D3": -1.45, "HSE06-D3": -2.34, "ωB97M-V": -2.31}, {"member": "hydroxylated monoclinic HfO₂(001), with 7.6 bridging OH per nm²", "note": "0.9 per nm²; W bonded to the surface's O at 1.82 Å, hydrogen-bonded, with 1 O–H bond of the slab opened; its class is unchecked against measurements", "r²SCAN+rVV10": -2.76, "rev-vdW-DF2": -2.3, "RPBE-D3": -2.18, "HSE06-D3": -3.04, "ωB97M-V": -2.98}], "agreement": {"margin": 0.05, "all methods": {"on_each_member's_sign": {"agree": 4, "disagree": 0}, "on_each_pair's_order": {"agree": 6, "disagree": 0}}, "rev-vdW-DF2 against r²SCAN+rVV10": {"on_each_member's_sign": {"agree": 4, "disagree": 0}, "on_each_pair's_order": {"agree": 6, "disagree": 0}, "mean_difference": 0.523, "mean_absolute_difference_as_percent_of_the_mean_size": 19.7, "mean_absolute_difference_in_changes_between_members_as_percent_of_their_mean_size": 13.6}, "RPBE-D3 against r²SCAN+rVV10": {"on_each_member's_sign": {"agree": 4, "disagree": 0}, "on_each_pair's_order": {"agree": 6, "disagree": 0}, "mean_difference": 0.817, "mean_absolute_difference_as_percent_of_the_mean_size": 30.9, "mean_absolute_difference_in_changes_between_members_as_percent_of_their_mean_size": 32.6}, "HSE06-D3 against r²SCAN+rVV10": {"on_each_member's_sign": {"agree": 4, "disagree": 0}, "on_each_pair's_order": {"agree": 6, "disagree": 0}, "mean_difference": -0.227, "mean_absolute_difference_as_percent_of_the_mean_size": 8.6, "mean_absolute_difference_in_changes_between_members_as_percent_of_their_mean_size": 6.3}, "ωB97M-V against r²SCAN+rVV10": {"on_each_member's_sign": {"agree": 4, "disagree": 0}, "on_each_pair's_order": {"agree": 6, "disagree": 0}, "mean_difference": -0.22, "mean_absolute_difference_as_percent_of_the_mean_size": 8.3, "mean_absolute_difference_in_changes_between_members_as_percent_of_their_mean_size": 2.3}}}]}